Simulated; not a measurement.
{"film": "amorphous In–Sn–Zn oxide (In:Sn:Zn = 3:1:2)", "defect": "an oxygen vacancy", "series": "Oxygen vacancies in amorphous In–Sn–Zn oxide (In:Sn:Zn = 3:1:2), from site to site", "method": "Plane-wave PAW DFT in our DFT code, at the one k-point (¼, ¼, ¼) and at the film's own fixed lattice. r²SCAN found the structures, with the middle of a smooth cutoff at 330 eV in the searches and then at 540 eV. HSE06, DD-PBE0 and HISS are single points at those structures, at 510 eV. DD-PBE0 has 1/ε∞ = 0.251 of exact exchange, by the film's calculated ε∞, and HISS is a double range-separated hybrid. An even number of electrons was relaxed without spin, and then tested for a lower magnetic state in r²SCAN, but in the hybrids only at saddles with a narrow gap. \"HSE06, relaxed\" is no single point, but has each structure converged again in HSE06. At each charge DFT relaxed starting structures about the site, and for a full shell that stayed there a learned potential proposed more. The lowest form at the site was taken, which needn't be the lowest in the cell. Where hops were searched, it then settled, step by step, into any lower minimum that it reaches with its electrons kept, either over less than 0.2 eV or, if that minimum is no hop away, by a way no higher than its lowest hop. Values are for the settled form unless they say otherwise. A vacancy lies at that O site of the perfect film which is left over when all O are matched to those by the least movement, so it can move while trapped electrons stay on some of the same metals. An ionised one often settles at another site, and its main level then includes that move. Annealing, which wasn't done, would let an ionised one find lower sites and the glass close up further about it, and so raise its levels. Where no other start held two electrons, some moved metals or an O by 1 to 3 Å to make room for them, and how fast such a form arises is unknown. A hop moves an O or H by over 1.5 Å to another site, or changes what an H is bonded to. It keeps any trapped electrons at every minimum and saddle on its way, and in r²SCAN has a barrier back of at least 0.15 eV. Its barrier is r²SCAN's highest saddle over the start, with no zero-point energy or correction for images. Where it has several, those within 0.1 eV of that one were tested too, and some lower ones, as where its prefactor is large. Its rate adds the waiting time over any of them that lengthens the wait by a quarter or more in some method. An untested one may still be the slowest. A rate is along that one way, and counts no time in any minimum but the start. A hop's end may fall further. A single hop may be undone, so these aren't the activation energies of diffusion. Climbing-image nudged elastic bands (NEBs) ran towards the likeliest neighbouring minima. A saddle was sought at each hump, and any that converged was relaxed down both sides, until saddles, or NEBs with no hump, joined the two ends, or a few rounds had run. The lowest hops found are given, with each sort of end in turn. Rates are from harmonic transition-state theory with quantum modes and no thermal expansion, times Skodje and Truhlar's tunnelling factor for a parabolic barrier. A prefactor is one saddle's rate divided by exp(−barrier/kT), so it includes the zero-point energy, which the barrier leaves out. Every method's rate has r²SCAN's prefactor, in which any other mode within 15 cm⁻¹ of zero counts as 15. The modes are the whole cell's, at the lower cutoff. Structures and charges are r²SCAN's. A metal counts as bonded to O and to H within 2.65 and 2.45 Å for In, 2.6 and 2.35 Å for Sn and 2.5 and 2.25 Å for Zn. A bond to O is broken or made if it passes that by 0.15 Å on both sides. Coordinates are in Å from the O, the vacant site, the H or the middle of two H.", "film's_making": "The film is modelled by 6 cubic and periodic cells of 145 atoms, with no surface and no hydrogen of their own. They're fully oxidised (In at +3, Sn at +4, Zn at +2), so no cation dopes them, and they have no carriers. A learned potential cooled each from a melt, at 30 K/ps from 1,900 to 700 K, at no pressure. Its cations began mixed at random, and cells so small can't show whether they would separate. r²SCAN relaxed the cells to zero pressure, though a cube keeps a shear stress, mostly of 1 to 2 GPa, and aged them: it put a vacancy (neutral, and +2) or a proton at each O, or a hydride beside each metal atom, relaxed, undid that and relaxed again, and kept forms that were over 0.04 eV lower with no O–O or metal–metal bond. A wider search can still find lower ones. A sputtered or ALD film isn't made so, and its structure may differ.", "known_errors": "A random sample of defects was repeated, across some tens of amorphous oxides of In or Sn with various other cations. At the same structures, 55 r²SCAN barriers differed in VASP by 0.04 eV (root mean square; 5% of their mean). Against the RPA at the same structures, 227 barriers differed by 14% of their mean in r²SCAN, 8% in HSE06, 7% in DD-PBE0 and 18% in HISS (root mean squares). On average r²SCAN's were 7% lower, and HISS's 7% higher. The following tests are of the same methods in amorphous In–Ga–Zn oxides, and not in this film. At 34 sites r²SCAN's search was repeated with twice the effort and another seed. Of their 50 lowest barriers, 37 stayed within 0.05 eV. The rest moved by a median of 24%, and three several-fold, mostly as the defect began in another form. At the full cutoff and with opposite finite differences, 12 hops' r²SCAN prefactors moved by 0.08 of a decade (root mean square; 20%), but the harmonic approximation itself wasn't tested. Converged again in cells eight times as large, in r²SCAN at the lower cutoff, 61 barriers moved by 0.10 eV (root mean square; 12% of their mean), and most where the defect rearranges the film widely. Nine more had saddles whose filled level lay over r²SCAN's conduction edge or within 0.3 eV of it, and at least four of those ionised. Even with their electrons kept at the defect, the nine fell by 25% on average (17% in HSE06 at those structures), and two by over 75%. ", "lab_check": "Nothing that this method gives for defects in this film has been checked against measurements. Against six measured amorphous oxides with Sn or Mg, HSE06's gaps were on average 31% too narrow, and HISS's and DD-PBE0's 12 and 15% off (root mean squares). What follows is of the same method in oxides of In, Ga and Zn alone. We found no measured barrier or rate that is known to be this defect's, so these values are unchecked. Models of films' anneals and transistors' drift that were built on like calculations have missed their tests against measurements.", "cell": {"atoms": "In30 Sn10 Zn20 O85", "side_Å": 12.25, "film's_density_g/cm³": 6.55}, "site": "cell 4, site 125 (InSnZn2), an O that was chosen at random, apart from its cell's others", "charges": [{"charge": "+2", "start": {"vacant_O_site_in_the_perfect_film": {"its_metals_(and_how_many_O_each_has)": "Zn at 1.99 Å (4 O), Zn at 2.06 Å (4 O), Sn at 2.09 Å (6 O), In at 2.18 Å (6 O)", "Bader_charge_e": -1.28, "electron's_potential_energy_over_the_mean_at_O_eV": -0.46}}, "search": "13 relaxations at neighbouring places, 39 NEBs and 45 saddles", "hops": [{"hop": "the vacancy moves", "saddles_on_the_way": 1, "film's_change": {"furthest_move": "O by 2.74 Å", "move_over_0.5_Å": "3 O and 3 Zn", "bonds_broken": "4 Zn–O", "bonds_made": "1 In–O and 3 Zn–O"}, "saddle": {"its_unstable_mode_moves_most": "O", "moving_O's_metals": "Zn at 1.82 Å (3 O), Sn at 1.95 Å (5 O)", "atoms_within_3.5_Å_of_the_moving_O_xyz": "O 0.00 0.00 0.00; Zn 0.71 1.09 -1.27; Sn 0.07 0.52 1.88; O 0.10 -1.64 1.99; O 0.94 -0.07 -2.76; In -1.22 -2.63 0.73; O 0.86 2.41 1.60; O -1.85 1.09 2.22; In 2.13 -1.87 1.40; O -0.92 -2.80 -1.29; In 0.85 -2.27 -2.24; Zn -3.03 -0.11 1.31; O 2.18 -2.46 -0.61; O 1.16 2.83 -1.65", "imaginary_wavenumber_cm⁻¹": 89}, "end": {"metals_about_the_emptied_site": "InSnZn"}, "end_over_the_start_eV": {"r²SCAN": -1.02, "HSE06": -1.15, "DD-PBE0": -1.16, "HISS": -1.37}, "barrier_eV": {"r²SCAN": 0.28, "HSE06": 0.19, "DD-PBE0": 0.19, "HISS": 0.07}, "barrier's_range_across_methods": {"eV": 0.21, "percent_of_their_mean": 113}, "zero-point_change_eV": 0.06, "rates": {"100 °C": {"prefactor_THz": 0.13, "log10_of_the_rate_per_second": {"r²SCAN": 7.3, "HSE06": 8.5, "DD-PBE0": 8.5, "HISS": 10.2}, "range_in_decades": 2.8}, "250 °C": {"prefactor_THz": 0.18, "log10_of_the_rate_per_second": {"r²SCAN": 8.6, "HSE06": 9.4, "DD-PBE0": 9.4}, "range_in_decades": 0.8}, "400 °C": {"prefactor_THz": 0.2, "log10_of_the_rate_per_second": {"r²SCAN": 9.2, "HSE06": 9.9, "DD-PBE0": 9.9}, "range_in_decades": 0.6}}, "notes": ["No rate is given where the highest saddle counted, with its zero-point energy, is under 2kT, or where it would pass kT/h, as the theory then fails."]}, {"hop": "the vacancy moves", "saddles_on_the_way": 2, "film's_change": {"furthest_move": "O by 2.23 Å", "move_over_0.5_Å": "6 O, 4 Zn and 2 In", "bonds_broken": "6 In–O and 4 Zn–O", "bonds_made": "4 In–O and 4 Zn–O"}, "saddle": {"its_unstable_mode_moves_most": "O", "moving_O's_metals": "Sn at 1.98 Å (5 O), Zn at 2.20 Å (4 O), Zn at 2.34 Å (4 O)", "atoms_within_3.5_Å_of_the_moving_O_xyz": "O 0.00 0.00 0.00; Sn -1.45 -1.10 0.79; Zn -0.75 -0.51 -2.00; Zn 2.26 0.60 -0.04; In -0.52 2.51 -0.96; O -2.36 -1.07 -1.05; In 0.39 1.02 2.60; O 1.61 2.12 -1.07; O -0.29 1.22 -2.64; O 2.28 0.47 1.83; O -0.92 -0.74 2.77; O -1.36 -3.13 0.70", "imaginary_wavenumber_cm⁻¹": 93}, "end": {"metals_about_the_emptied_site": "In2SnZn"}, "end_over_the_start_eV": {"r²SCAN": 0.27, "HSE06": 0.18, "DD-PBE0": 0.18, "HISS": 0.13}, "barrier_eV": {"r²SCAN": 0.75, "HSE06": 0.7, "DD-PBE0": 0.71, "HISS": 0.7}, "barrier's_range_across_methods": {"eV": 0.05, "percent_of_their_mean": 7}, "zero-point_change_eV": 0.02, "rates": {"100 °C": {"prefactor_THz": 0.28, "log10_of_the_rate_per_second": {"r²SCAN": 1.3, "HSE06": 2.0, "DD-PBE0": 1.9, "HISS": 2.0}, "range_in_decades": 0.7}, "250 °C": {"prefactor_THz": 0.29, "log10_of_the_rate_per_second": {"r²SCAN": 4.3, "HSE06": 4.7, "DD-PBE0": 4.7, "HISS": 4.7}, "range_in_decades": 0.5}, "400 °C": {"prefactor_THz": 0.3, "log10_of_the_rate_per_second": {"r²SCAN": 5.9, "HSE06": 6.2, "DD-PBE0": 6.2, "HISS": 6.2}, "range_in_decades": 0.4}}, "notes": ["At the end, relaxing in HSE06 led to another structure, with a move of 0.7 Å, so that has no value."]}, {"hop": "the vacancy moves", "saddles_on_the_way": 2, "film's_change": {"furthest_move": "O by 3.03 Å", "move_over_0.5_Å": "4 O, 1 In and 5 Zn", "bonds_broken": "4 In–O, 1 Sn–O and 5 Zn–O", "bonds_made": "1 In–O, 1 Sn–O and 4 Zn–O"}, "saddle": {"its_unstable_mode_moves_most": "O", "moving_O's_metals": "Zn at 2.08 Å (5 O), In at 2.09 Å (5 O), Sn at 2.53 Å (6 O)", "atoms_within_3.5_Å_of_the_moving_O_xyz": "O 0.00 0.00 0.00; Zn 2.06 -0.26 -0.16; In -0.42 -1.30 -1.58; Sn -2.23 1.04 -0.60; Zn -0.54 0.92 2.45; In 0.12 -2.42 1.29; O -2.06 1.33 1.39; O -2.47 -1.03 -0.90; O 1.73 -1.35 -1.91; O 1.34 2.87 0.07; O 2.13 -2.26 0.66; O -0.19 -3.19 -0.75; O -1.86 -1.99 1.91; O 2.66 0.46 2.05", "imaginary_wavenumber_cm⁻¹": 125}, "end": {"metals_about_the_emptied_site": "In2Zn2"}, "end_over_the_start_eV": {"r²SCAN": -0.05, "HSE06": -0.17, "DD-PBE0": -0.17, "HISS": -0.33}, "barrier_eV": {"r²SCAN": 0.83, "HSE06": 0.81, "DD-PBE0": 0.81, "HISS": 0.74}, "barrier's_range_across_methods": {"eV": 0.09, "percent_of_their_mean": 11}, "zero-point_change_eV": 0.02, "rates": {"100 °C": {"prefactor_THz": 5.9, "log10_of_the_rate_per_second": {"r²SCAN": 1.6, "HSE06": 1.8, "DD-PBE0": 1.8, "HISS": 2.8}, "range_in_decades": 1.2}, "250 °C": {"prefactor_THz": 6.9, "log10_of_the_rate_per_second": {"r²SCAN": 4.8, "HSE06": 5.0, "DD-PBE0": 5.0, "HISS": 5.7}, "range_in_decades": 0.9}, "400 °C": {"prefactor_THz": 7.4, "log10_of_the_rate_per_second": {"r²SCAN": 6.7, "HSE06": 6.8, "DD-PBE0": 6.8, "HISS": 7.3}, "range_in_decades": 0.7}}}], "notes": ["At the start, relaxing in HSE06 led to another structure, with a move of 0.6 Å, so that has no value."]}, {"charge": "0", "start": {"vacant_O_site_in_the_perfect_film": {"its_metals_(and_how_many_O_each_has)": "Zn at 1.99 Å (4 O), Zn at 2.06 Å (4 O), Sn at 2.09 Å (6 O), In at 2.18 Å (6 O)", "Bader_charge_e": -1.28, "electron's_potential_energy_over_the_mean_at_O_eV": -0.46}, "trapped_electrons": {"of_the_highest_filled_level": "Sn with 4 O has 19% (and gains 0.86 e), In with 5 O has 9% (and gains 0.29 e)", "closest_of_those_metals": "Sn–In at 2.79 Å, against 3.08 in the perfect film"}}, "search": "14 relaxations at neighbouring places, 18 NEBs and 25 saddles", "ionising": "It can give electrons to the conduction band. In r²SCAN the lowest such way found has its top 1.08 eV over the start. That is only an upper bound, and has no rate, since the band lies well over its true edge at this k-point. That way is lower than any hop that was found at this charge, so in r²SCAN it would probably ionise first.", "hops": [{"hop": "the vacancy moves", "saddles_on_the_way": 4, "film's_change": {"furthest_move": "O by 3.57 Å", "move_over_0.5_Å": "5 O, 4 In and 3 Zn", "bonds_broken": "6 In–O and 3 Zn–O", "bonds_made": "2 In–O, 1 Sn–O and 5 Zn–O"}, "saddle": {"its_unstable_mode_moves_most": "O", "moving_O's_metals": "Sn at 1.96 Å (5 O), In at 2.04 Å (5 O), In at 2.62 Å (4 O)", "atoms_within_3.5_Å_of_the_moving_O_xyz": "O 0.00 0.00 0.00; Sn -0.58 1.66 0.88; In 1.70 -1.04 0.46; In -1.64 -2.05 0.05; O -1.52 2.07 -0.93; Zn -0.08 1.84 -2.13; O 1.69 -1.78 -1.56; O -0.09 1.60 2.89; O -1.49 -2.10 -2.11; O 2.23 -0.33 2.48; O 0.45 3.34 0.71; In 0.28 -1.60 -3.09", "imaginary_wavenumber_cm⁻¹": 152}, "end": {"trapped_electrons": {"of_the_highest_filled_level": "In with 3 O has 31% (and gains 0.88 e), In with 5 O has 6% (and gains 0.17 e)", "closest_of_those_metals": "In–In at 3.41 Å, against 3.67 in the perfect film"}, "metals_about_the_emptied_site": "In2Sn"}, "end_over_the_start_eV": {"r²SCAN": 0.22, "HSE06": 0.19, "DD-PBE0": 0.2, "HISS": 0.24}, "barrier_eV": {"r²SCAN": 1.13, "HSE06": 1.22, "DD-PBE0": 1.27, "HISS": 1.51}, "barrier's_range_across_methods": {"eV": 0.38, "percent_of_their_mean": 29}, "zero-point_change_eV": -0.02, "rates": {"100 °C": {"prefactor_THz": 21.0, "log10_of_the_rate_per_second": {"DD-PBE0": -3.9}}, "250 °C": {"prefactor_THz": 21.0, "log10_of_the_rate_per_second": {"DD-PBE0": 1.0}}, "400 °C": {"prefactor_THz": 20.0, "log10_of_the_rate_per_second": {"DD-PBE0": 3.8}}}, "notes": ["At the saddle, in r²SCAN, HSE06, HISS and relaxed HSE06, the highest filled level lies over the conduction edge or within 0.3 eV of it, so in a larger cell the band may take its electrons.", "At the end, relaxing in HSE06 led to another structure, with a move of 0.8 Å, so that has no value."]}], "notes": ["The search went on past any minimum in which its electrons stayed on the same two metals, or in the same lone pair of a Sn, Sb or Ge, and counted that as its own site.", "At the start, relaxing in HSE06 led to another structure, with a move of 0.7 Å, so that has no value."]}], "note_on_the_runs": "A run of rough relaxations has up to four, with the time of all and the steps of the longest.", "run_times": ["rough r²SCAN relaxations of a search, in our DFT code, 8 runs (144 atoms): 111 to 548 s each on 4 vCPUs (AMD EPYC, Intel Xeon).", "rough r²SCAN bands, with their saddles and descents, in our DFT code, 57 runs (144 atoms): 136 to 4,804 s each on 4 vCPUs (AMD EPYC, Intel Xeon).", "r²SCAN saddle search and single point, in our DFT code, 5 runs (144 atoms): 172 to 290 s each on 8 vCPUs (AMD EPYC).", "single points in HSE06, DD-PBE0, HISS, with the search for lower states, in our DFT code, 8 runs (144 atoms): 34 to 93 s each on one H100.", "HSE06 saddle search and single point, in our DFT code, 4 runs (144 atoms): 25 to 33 s each on one H100.", "r²SCAN relaxation and single point, in our DFT code, 4 runs (144 atoms): 141 to 207 s each on 8 vCPUs (AMD EPYC).", "HSE06 relaxation and single point, in our DFT code, 4 runs (144 atoms): 20 to 23 s each on one H100.", "the whole cell's rough r²SCAN force constants, by finite differences, in our DFT code, 6 runs (144 atoms): 121 to 131 s each on one H100."]}